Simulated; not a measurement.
{"formula": "AcReH9", "space_group": "P6_3/mmc", "property": "orbital make-up of the electronic states", "method": {"name": "r²SCAN, with Löwdin's projections of the states", "program": "our DFT code", "known_error": "In our tests on 61 crystals, our DFT code and VASP agreed within 0.05 eV on a centre and 1 point on a share nine times in ten, but another choice of orbitals often changes a share by 10 to 60% of itself, and typically moves a centre by 0.1 eV, or by 0.3 for an early metal's d and 0.7 for a metal's p."}, "notes": ["Our DFT code projects the states on free atoms' orbitals, made orthogonal by Löwdin's method, and our own script averages over energy, so counts and shares are approximate.", "A shell's centre is the mean energy of the middle 80% of its filled states, over all its element's atoms, and its marks are the means around their 10% and 90% points. Its count includes its share of the bonds, so a formally empty shell has one too.", "Energies are from the Fermi level, and states are counted down to −12 eV, or −17 for Ac 6d. A shell may have gaps between its marks, so its centre is a mean and needn't be a level. Weight in a distant band can pull a mark far out, and the centre too.", "Densities of states are of both spins, and are converged to about 5%, except beside narrow peaks and in dips. Those at the Fermi level are averaged over about 0.1 eV, so beside a steep edge they take in its tail.", "The rest of the states lies in shells that aren't named, such as most elements' outer s, or in no orbital, as between the atoms. Most metals' empty p shells aren't projected on, so their neighbours' counts and shares take in part of that weight.", "The d shell of Ac is wide enough to take in part of the neighbours' states, so its weight in the filled states and at the Fermi level can be too high.", "The f shell of Ac is empty in the free atom, so its count is mixed in from other states, and its weight in the filled states and at the Fermi level depends much on the projection.", "These states are calculated without spin–orbit coupling, which would split Re 5d."], "values": {"filled_shells": {"Ac 6d": {"electrons_per_atom": 1.8, "centre_eV": -5.68, "lower_mark_eV": -8.6, "upper_mark_eV": -0.3}, "Ac 5f": {"electrons_per_atom": 0.5, "centre_eV": -5.55, "lower_mark_eV": -7.6, "upper_mark_eV": -3.0}, "Re 5d": {"electrons_per_atom": 6.0, "centre_eV": -5.88, "lower_mark_eV": -7.0, "upper_mark_eV": -3.0}, "H 1s": {"electrons_per_atom": 1.0, "centre_eV": -6.22, "lower_mark_eV": -9.0, "upper_mark_eV": -4.7}}, "states_at_the_fermi_level_per_eV_per_atom": 0.13, "mean_states_per_eV_per_atom_in_ranges_from_the_fermi_level": {"−1.5 to 0 eV": 0.061, "−0.3 to 0 eV": 0.17, "0 to 0.3 eV": 0.17, "0 to 1.5 eV": 0.21}, "shares_at_the_fermi_level_percent": {"Re 5d": 43, "Ac 6d": 33, "H 1s": 13, "Ac 5f": 8, "the rest": 3}, "states_at_the_fermi_level_per_eV_per_atom_of_its_element": {"Ac 6d": 0.48, "Ac 5f": 0.12, "Re 5d": 0.63, "H 1s": 0.021}}, "structure": {"cell": {"a": 5.053, "c": 9.038}, "sites": [["Ac", "2a", 0, 0, 0], ["Re", "2c", "1/3", "2/3", 0.25], ["H", "6h", 0.1373, 0.2746, 0.25], ["H", "12k", 0.4725, 0.945, 0.116]], "relaxed_in": "r²SCAN", "starting_structure": "a guess, made by putting other elements into another crystal's structure, and relaxing or resizing it with learned potentials"}, "ground_state": {"method": "r²SCAN", "program": "our DFT code", "energy_above_hull_meV_per_atom": 0, "magnetic_order": "none"}, "notes_on_the_results": {"notes": ["Within 1.5 eV of the Fermi level the density of states, per eV and atom and averaged over about 0.1 eV, is highest (0.28) at the upper end of that range. Unaveraged, it is under 0.002, as in a gap or a very light band, from about −4.28 to −0.58 eV.", "The remaining notes are on the crystal's structure and ground state.", "The crystal's relaxation began in space group Ama2 with 22 atoms in the primitive cell, and ended within 0.03 Å of the higher symmetry of space group P6_3/mmc.", "The ground state's Fermi level lies about 0.6 eV above a gap of about 3.7 eV, with 2 electrons between them for every 22 atoms."]}, "run_times": {"this_property": ["Our DFT code, r²SCAN single point with density of states (22 atoms, 256 k-points, 1,800-point k-mesh for the density of states): 21 s on 16 vCPUs (AMD EPYC)."]}}